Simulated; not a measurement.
{"formula": "Pd4CuZn5", "space_group": "P4/mmm", "property": "plasma frequency and Fermi velocity", "method": {"name": "r²SCAN", "program": "The DFT code and BoltzTraP2 26.3.1", "known_error": "In our tests on 28 metals, its plasma frequencies missed the measured ones by 13% in the median and were mostly too high, most of all in the magnets Fe and FeSn, at 1.7 and 2.6 times the measured."}, "notes": ["BoltzTraP2 interpolated the bands from 366 irreducible k-points. The sums over the Fermi surface are at 300 K, without spin–orbit coupling. The plasma frequency is Drude's, unscreened. All electrons are taken to have one mean free path λ, which isn't calculated. Correlations that make electrons heavier are left out."], "caution": "The crystal's structure or ground state is in some doubt; see the notes after the results.", "values": {"plasma_frequency_eV": 6.79, "rms_fermi_velocity_1e5_m_per_s": 10.1, "resistivity_times_mean_free_path_1e-16_ohm_m2": 11.3, "lowest_plasma_frequency_eV": 6.36, "highest_plasma_frequency_eV": 7.58, "resistivity_times_mean_free_path_along_best_axis_1e-16_ohm_m2": 9.82, "resistivity_times_mean_free_path_along_worst_axis_1e-16_ohm_m2": 12.3}, "structure": {"cell": {"a": 2.91, "c": 16.104}, "sites": [["Pd", "2g", 0, 0, 0.1935], ["Pd", "2g", 0, 0, 0.3974], ["Cu", "1a", 0, 0, 0], ["Zn", "1d", 0.5, 0.5, 0.5], ["Zn", "2h", 0.5, 0.5, 0.0913], ["Zn", "2h", 0.5, 0.5, 0.2949]], "relaxed_in": "r²SCAN", "starting_structure": "a guess, made by putting other elements into a known structure and scaling its cell"}, "ground_state": {"method": "r²SCAN", "program": "dft", "energy_above_hull_meV_per_atom": 10, "magnetic_order": "none"}, "notes_on_the_results": {"notes": ["The plasma frequency is 6.36 eV in the ab plane and 7.58 along c, with a root mean square of 6.79. On their own k-mesh, these sums have 0.24 states per eV and atom at the Fermi level.", "The resistivity times λ is 12.3 × 10⁻¹⁶ Ω m² in the ab plane and 9.82 along c, with a harmonic mean of 11.3.", "The remaining notes are on the crystal's structure and ground state.", "The crystal's relaxation moved far from the starting structure."]}, "run_times": {"this_property": ["r²SCAN single point with band energies (10 atoms, 392 k-points, bands at 63 k-points): 20 s on 4 vCPUs (Intel Xeon).", "r²SCAN single point with band energies, 4 runs (10 atoms, 392 k-points): from 8 s (bands at 156 k-points) to 16 s (bands at 366 k-points) on 16 vCPUs (Intel Xeon), summing to 55 s.", "BoltzTraP2, band interpolation and Boltzmann transport, 3 runs (10 atoms, 9 bands): from 14 s (63 irreducible k-points) to 17 s (366 irreducible k-points) on 4 vCPUs (AMD EPYC), summing to 48 s.", "Together these used 19 vCPU-minutes."]}}